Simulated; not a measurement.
{"formula": "LiHCO3", "space_group": "P-1", "property": "effective masses", "method": {"name": "r²SCAN+rVV10 without spin–orbit coupling or phonons, as the bare bands' conductivity masses, averaged over each edge's carriers at 300 K", "program": "The DFT code and BoltzTraP2 26.3.1"}, "notes": ["A carrier's mass is the harmonic mean over directions.", "The distance to the next band is the least at one k-point, among the states within 0.1 eV of the edge.", "Coordinates of k are in the reciprocal axes of the conventional cell.", "The remaining notes are on the crystal's structure and ground state.", "The gap in r²SCAN+rVV10 is typically 20 to 30% too narrow, by our tests."], "caution": "Some of these results are doubtful; see the notes after them.", "values": {"electron_mass_mₑ": 3.1, "electron_masses_by_direction_mₑ": {"at 2° from [1−10]": 1.8, "at 26° from [110]": 2.8, "at 2° from the normal to the ab plane": 19}, "electron_mass_within_layers_mₑ": 2.2, "electron_density_of_states_mass_mₑ": 4.9, "effective_density_of_conduction_states_at_300_K_per_cm3": 2.7e+20, "conduction_bottom_at": "near k = (0.48, 0, 0.26)", "distance_to_the_next_conduction_band_eV": 0.49, "hole_mass_mₑ": 3.4, "hole_masses_by_direction_mₑ": {"at 14° from [011]": 2.0, "at 12° from [1−11]": 2.9, "at 16° from a": 30}, "hole_mass_within_layers_mₑ": 4.5, "hole_density_of_states_mass_mₑ": 5.3, "effective_density_of_valence_states_at_300_K_per_cm3": 3e+20, "valence_top_at": "zone-boundary point k = (0, 0, 0.5)", "distance_to_the_next_valence_band_eV": 0.59}, "structure": {"cell": {"a": 3.222, "b": 5.346, "c": 7.296, "alpha": 111.29, "beta": 102.99, "gamma": 81.61}, "sites": [["Li", "2i", 0.1818, 0.1871, 0.3638], ["H", "2i", 0.0901, 0.7107, 0.0356], ["C", "2i", 0.1608, 0.6424, 0.2872], ["O", "2i", 0.1822, 0.8038, 0.1859], ["O", "2i", 0.0487, 0.4061, 0.1919], ["O", "2i", 0.2544, 0.7431, 0.4746]], "relaxed_in": "r²SCAN+rVV10", "starting_structure": "a guess, made by putting other elements into another crystal's structure, and relaxing or resizing it with learned potentials"}, "ground_state": {"method": "r²SCAN+rVV10", "program": "dft", "energy_above_hull_meV_per_atom": 0, "magnetic_order": "none"}, "notes_on_the_results": {"on_the_method": {"known_error": "We have no test on bands as narrow as its electrons' and holes', whose masses depend strongly on the functional, and whose real carriers often hop as small polarons."}}, "run_times": {"this_property": ["r²SCAN+rVV10 single point with band energies, 4 runs (12 atoms, 84 k-points): from 6 s to 7 s (both of those: bands at 320 k-points) on 16 vCPUs (Intel Xeon), summing to 27 s.", "r²SCAN+rVV10 single point with band energies, 2 runs (12 atoms, 84 k-points): 4 s (bands at 47 k-points) and 5 s (bands at 1 k-point) on 4 vCPUs.", "BoltzTraP2, band interpolation and Boltzmann transport (12 atoms, 3 bands, 537 irreducible k-points): 14 s on 4 vCPUs (AMD EPYC).", "Together these used 8.7 vCPU-minutes."]}}